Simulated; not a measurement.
{"material": "R-3c AlF₃(01-12) on P6₃mc GaN(10-10)", "family": "junctions of semiconductors and insulators", "design": {"substrate": "GaN", "film": "AlF3", "fit": 1}, "method": "One abrupt interface between two stoichiometric slabs in vacuum, at 0 K, with the film strained to the substrate. Indices are on the axes of each space group's standard setting. Each crystal was relaxed beforehand in r²SCAN+rVV10 in VASP. The learned potential PET-MAD ranked its faces and endings, and with D3 chose the arrangement, and but for magnetic metals and some other magnets set the film's thinning and inner displacements and each slab's far face, which DFT holds as they are. r²SCAN+rVV10 in our DFT code (PAW, 480 eV, dipole correction) relaxed up to 6 Å on each side of the interface, and the same atoms of each slab alone, for up to three pairs of endings. The values are those of the pair with the highest work of separation less the cost of its two cuts, which is the potential's less what the bare slabs gain in DFT. Band edges are those of the unstrained bulk crystals in HSE06, plus any spin–orbit shift from r²SCAN in VASP, lined up by the atoms' potentials in each slab's middle, and followed to the interface along any field there.", "check_against_measurements": {"summary": "The valence offsets were compared with published measurements on 103 pairs, whatever face was measured, and the conduction offsets on 40, many of them derived from measured gaps. They were 0.91 and 0.93 eV off (root mean square). Half of the valence offsets were within 0.38 eV, but 19 missed by over 1 eV, and the worst by 3.9 eV. Sorted afterwards, those with a face that is said to be made neutral by a partly filled plane, or with a warning of a field, did no better than predicting no change, and those with a gap of over 6 eV were about 1.2 eV off. The work and the dipole are unchecked. About a fifth of the library was added after this comparison: most of its magnets, ordered alloys and semimetals, every crystal of over 24 atoms, and those with Pr, Nd or a noble gas.", "properties": {"valence offset": {"bar": "missed, with a mean error in a change of 0.92 eV, against a bar of 0.35 and 1.76 for predicting no change", "least_change_taken_as_resolved": "0.95 eV"}, "conduction offset": {"bar": "missed, with a mean error in a change of 0.70 eV, against a bar of 0.35 and 1.42 for predicting no change", "least_change_taken_as_resolved": "0.95 eV"}}}, "known_limit": "Our DFT code often warns that a k-mesh, which is shifted off Γ, lacks the crystal's symmetry. For 107 bulk crystals with that warning, the HSE06 gaps were within 0.1 eV of VASP's. Its effect on the slabs is untested.", "warnings": ["Nothing tests how far the two crystals would react in time, or whether this interface could be grown. Other faces, endings or oxygen contents can give very different values."], "caution": "Some of these results are doubtful; see the notes after them.", "substrate": {"formula": "GaN", "space_group": "P6_3mc", "lattice_lengths_A": [3.182, 3.182, 5.183], "face": "(10-10)", "cells_in_the_ending": 1, "outer_planes_before_relaxing": "GaN, GaN at 0.9 Å, GaN at 2.8 Å", "on_the_relaxed_bare_face": "each element's outermost atom lies at a depth of 0.0 Å for N and 0.2 Å for Ga", "hse06_gap_eV": 3.2, "r2scan_rvv10_gap_without_spin_orbit_coupling_eV": 2.32, "spin_orbit_coupling_included": true, "bare_ionisation_energy_eV": 6.54, "bare_electron_affinity_eV": 3.34}, "film": {"formula": "AlF3", "space_group": "R-3c", "lattice_lengths_A": [4.795, 4.795, 12.48], "face": "(01-12)", "cells_in_the_ending": 1, "outer_planes_before_relaxing": "F, F₂ at 1.4 Å, Al₂ at 1.7 Å, F₂ at 2.1 Å (the cut goes through a plane of F₂, and leaves it partly filled, with F)", "on_the_relaxed_bare_face": "each element's outermost atom lies at a depth of 0.0 Å for F and 1.6 Å for Al", "note": "The lattice lengths are the unstrained crystal's, and the bare levels the strained film's.", "hse06_gap_eV": 10.75, "r2scan_rvv10_gap_without_spin_orbit_coupling_eV": 9.22, "spin_orbit_coupling_included": false, "bare_ionisation_energy_eV": 13.51, "bare_electron_affinity_eV": 2.77}, "fit": "2 cells of AlF₃(01-12) on 3 of GaN(10-10), with [01-1-1] along [0001], in 49.5 Å² and 180 atoms; the film is strained by +3.7% and −0.4% in the plane and −0.2% along its normal", "values": {"valence_offset_eV": -5.28, "conduction_offset_eV": 2.27, "work_of_separation_J_per_m2": 0.99, "shortest_distance_across_A": 1.91, "interface_dipole_eV": 1.7, "alignment": "straddling (type I), with the lower conduction edge in GaN and the higher valence edge in GaN"}, "standard_errors": {}, "definitions": {"valence_offset_eV": "The film's valence edge less the substrate's.", "conduction_offset_eV": "The film's conduction edge less the substrate's.", "work_of_separation_J_per_m2": "The energy to part the interface into two relaxed slabs, with the film still strained.", "shortest_distance_across_A": "The shortest distance between an atom of the substrate and one of the film.", "interface_dipole_eV": "How far joining raises the film's levels against the substrate's, from where a common vacuum level puts them."}, "search": ["the learned potential PET-MAD, with D3's dispersion, relaxed 32 placings, and has a work of separation of 1.02 J/m² for this one", "GaN ends, before relaxing and in one cell of its face, in GaN, GaN at 0.9 Å, GaN at 2.8 Å", "AlF₃ ends, before relaxing and in one cell of its face, in F, F₂ at 1.4 Å, Al₂ at 1.7 Å, F₂ at 2.1 Å (the cut goes through a plane of F₂, and leaves it partly filled, with F)"], "other_endings": [], "bonding": "shortest distance across 1.91 Å (F–Ga, the film's atom first); contacts within 1.17 times their covalent radii and 0.7 Å of both atoms' shortest: F–Ga 4.0 per nm² at 1.91 Å, Al–N 2.0 per nm² at 2.10 Å", "structure": {"cell_A": [[0.0, 5.183, 0.0], [-9.547, 0.0, 0.0], [0.0, 0.0, 53.76]], "symbols": "Ga N Ga N Ga N Ga N Ga N Ga N Ga N Ga N Ga N Ga N Ga N Ga N Ga N Ga N Ga N Ga N Ga N Ga N Ga N Ga N Ga N Ga N Ga N Ga N Ga N Ga N Ga N Ga N Ga N Ga N Ga N Ga N Ga N Ga N Ga N Ga N Ga N Ga N Ga N Ga N Ga N Ga N F F F Al Al F F F F F F Al Al F F F F F F Al Al F F F F F F Al Al F F F F F F Al Al F F F F F F Al Al F F F F F F Al Al F F F F F F Al Al F F F F F F Al Al F F F F F F Al Al F F F F F F Al Al F F F F F F Al Al F F F", "substrate_atoms": 84, "positions_from_the_learned_potential_A": [[-3.18, 5.01, 7.45], [-3.18, 3.22, 7.19], [-4.77, 2.61, 7.99], [-4.77, 0.66, 8.07], [-4.77, 5.16, 9.97], [-4.77, 3.22, 9.91], [-6.36, 2.61, 10.82], [-6.37, 0.65, 10.83], [-3.18, 5.18, 12.67], [-3.18, 3.23, 12.67], [-4.77, 2.59, 13.59], [-4.77, 0.64, 13.59], [-4.77, 5.18, 15.43], [-4.77, 3.23, 15.43], [-6.36, 2.59, 16.35], [-6.36, 0.64, 16.35], [-3.18, 5.18, 18.18], [-3.18, 3.23, 18.18], [-4.77, 2.59, 19.1], [-4.77, 0.64, 19.1], [-4.78, 0.02, 20.96], [-4.77, 3.24, 20.91], [-6.39, 2.58, 21.74], [-6.4, 0.64, 21.87], [-3.17, 0.02, 23.75], [-3.18, 3.26, 23.64], [-4.8, 2.48, 24.28], [-4.76, 0.66, 24.51], [-0.0, 5.01, 7.45], [-9.55, 3.22, 7.19], [-1.59, 2.61, 7.99], [-1.59, 0.66, 8.07], [-1.59, 5.16, 9.97], [-1.59, 3.22, 9.91], [-3.18, 2.61, 10.82], [-3.18, 0.65, 10.83], [-0.0, 5.18, 12.67], [-0.0, 3.23, 12.67], [-1.59, 2.59, 13.59], [-1.59, 0.64, 13.59], [-1.59, 5.18, 15.43], [-1.59, 3.23, 15.43], [-3.18, 2.59, 16.35], [-3.18, 0.64, 16.35], [-0.0, 5.18, 18.18], [-0.0, 3.23, 18.18], [-1.59, 2.59, 19.1], [-1.59, 0.64, 19.1], [-1.57, 0.02, 20.97], [-1.57, 3.25, 20.93], [-3.18, 2.59, 21.8], [-3.17, 0.65, 21.84], [-0.0, 0.01, 23.92], [-9.51, 3.25, 23.71], [-1.61, 2.49, 24.39], [-1.62, 0.66, 24.67], [-6.37, 5.01, 7.45], [-6.36, 3.22, 7.19], [-7.95, 2.61, 7.99], [-7.96, 0.66, 8.07], [-7.96, 5.16, 9.97], [-7.96, 3.22, 9.91], [-9.55, 2.61, 10.82], [-0.0, 0.65, 10.83], [-6.36, 5.18, 12.67], [-6.36, 3.23, 12.67], [-7.96, 2.59, 13.59], [-7.96, 0.64, 13.59], [-7.96, 5.18, 15.43], [-7.96, 3.23, 15.43], [-9.55, 2.59, 16.35], [-9.55, 0.64, 16.35], [-6.36, 5.18, 18.18], [-6.36, 3.23, 18.18], [-7.96, 2.59, 19.1], [-7.96, 0.64, 19.1], [-7.97, 0.01, 20.96], [-7.98, 3.24, 20.9], [-9.54, 2.59, 21.83], [-9.52, 0.64, 21.96], [-6.34, 5.18, 23.79], [-6.43, 3.25, 23.54], [-7.92, 2.44, 24.32], [-7.88, 0.66, 24.94], [-7.35, 4.87, 46.57], [-4.49, 3.78, 45.19], [-4.21, 1.25, 45.23], [-7.86, 4.96, 44.98], [-5.43, 2.39, 44.65], [-6.54, 1.01, 44.53], [-6.83, 3.46, 44.51], [-4.89, 2.43, 43.0], [-3.51, 5.03, 43.14], [-6.83, 1.42, 41.69], [-6.42, 4.0, 41.69], [-5.44, 2.52, 41.3], [-7.83, 5.11, 41.38], [-4.03, 3.61, 40.99], [-4.45, 1.02, 40.99], [-7.33, 0.02, 39.61], [-5.93, 2.62, 39.61], [-4.46, 4.22, 38.23], [-4.03, 1.62, 38.23], [-7.82, 0.13, 37.89], [-5.43, 2.72, 37.89], [-6.41, 1.22, 37.54], [-6.84, 3.82, 37.54], [-4.94, 2.81, 36.16], [-3.54, 0.23, 36.16], [-6.85, 1.84, 34.78], [-6.42, 4.42, 34.78], [-5.43, 2.93, 34.44], [-7.82, 0.34, 34.44], [-4.03, 4.02, 34.09], [-4.45, 1.43, 34.1], [-7.33, 0.43, 32.71], [-5.93, 3.03, 32.71], [-4.43, 4.57, 31.35], [-4.04, 2.01, 31.35], [-7.81, 0.51, 30.9], [-5.44, 3.1, 31.01], [-6.41, 1.63, 30.61], [-6.81, 4.21, 30.61], [-4.99, 3.18, 29.24], [-3.61, 0.59, 29.35], [-6.73, 2.06, 27.51], [-6.45, 4.7, 27.59], [-5.34, 3.26, 27.51], [-2.98, 0.65, 27.72], [-3.9, 4.4, 27.28], [-4.21, 1.81, 27.21], [-5.49, 3.37, 25.82], [-2.57, 4.87, 46.57], [-9.27, 3.78, 45.19], [-8.98, 1.25, 45.23], [-3.08, 4.96, 44.98], [-0.66, 2.39, 44.65], [-1.76, 1.01, 44.53], [-2.05, 3.46, 44.51], [-0.12, 2.43, 43.0], [-8.28, 5.03, 43.14], [-2.06, 1.42, 41.69], [-1.65, 4.0, 41.69], [-0.66, 2.52, 41.3], [-3.05, 5.11, 41.38], [-8.8, 3.61, 40.99], [-9.23, 1.02, 40.99], [-2.55, 0.02, 39.61], [-1.15, 2.62, 39.61], [-9.24, 4.22, 38.23], [-8.8, 1.62, 38.23], [-3.05, 0.13, 37.89], [-0.66, 2.72, 37.89], [-1.64, 1.22, 37.54], [-2.07, 3.82, 37.54], [-0.17, 2.81, 36.16], [-8.31, 0.23, 36.16], [-2.08, 1.84, 34.78], [-1.64, 4.42, 34.78], [-0.66, 2.93, 34.44], [-3.05, 0.34, 34.44], [-8.8, 4.02, 34.09], [-9.23, 1.43, 34.1], [-2.55, 0.43, 32.71], [-1.15, 3.03, 32.71], [-9.2, 4.59, 31.28], [-8.81, 1.97, 31.29], [-3.05, 0.51, 31.04], [-0.65, 3.1, 31.0], [-1.66, 1.62, 30.65], [-2.04, 4.21, 30.63], [-0.1, 3.18, 29.27], [-8.19, 0.59, 29.1], [-1.96, 2.07, 28.04], [-1.58, 4.8, 28.02], [-0.66, 3.26, 27.59], [-7.83, 0.63, 27.12], [-8.87, 4.34, 27.04], [-9.2, 1.83, 27.08], [-1.5, 3.37, 26.07]], "relaxed_positions_A": [[-3.18, 5.01, 7.45], [-3.18, 3.22, 7.19], [-4.77, 2.61, 7.99], [-4.77, 0.66, 8.07], [-4.77, 5.16, 9.97], [-4.77, 3.22, 9.91], [-6.36, 2.61, 10.82], [-6.37, 0.65, 10.83], [-3.18, 5.18, 12.67], [-3.18, 3.23, 12.67], [-4.77, 2.59, 13.59], [-4.77, 0.64, 13.59], [-4.77, 5.18, 15.43], [-4.77, 3.23, 15.43], [-6.36, 2.59, 16.35], [-6.36, 0.64, 16.35], [-3.18, 5.18, 18.18], [-3.18, 3.23, 18.18], [-4.77, 2.59, 19.1], [-4.77, 0.64, 19.1], [-4.77, 0.02, 20.96], [-4.77, 3.24, 20.92], [-6.39, 2.58, 21.74], [-6.4, 0.64, 21.88], [-3.17, 0.01, 23.76], [-3.18, 3.25, 23.64], [-4.79, 2.46, 24.26], [-4.76, 0.65, 24.52], [-0.0, 5.01, 7.45], [-9.55, 3.22, 7.19], [-1.59, 2.61, 7.99], [-1.59, 0.66, 8.07], [-1.59, 5.16, 9.97], [-1.59, 3.22, 9.91], [-3.18, 2.61, 10.82], [-3.18, 0.65, 10.83], [0.0, 5.18, 12.67], [0.0, 3.23, 12.67], [-1.59, 2.59, 13.59], [-1.59, 0.64, 13.59], [-1.59, 5.18, 15.43], [-1.59, 3.23, 15.43], [-3.18, 2.59, 16.35], [-3.18, 0.64, 16.35], [0.0, 5.18, 18.18], [0.0, 3.23, 18.18], [-1.59, 2.59, 19.1], [-1.59, 0.64, 19.1], [-1.57, 0.02, 20.97], [-1.57, 3.25, 20.94], [-3.17, 2.59, 21.8], [-3.17, 0.65, 21.84], [-0.01, 0.0, 23.92], [-9.51, 3.24, 23.72], [-1.61, 2.47, 24.39], [-1.62, 0.65, 24.68], [-6.37, 5.01, 7.45], [-6.36, 3.22, 7.19], [-7.95, 2.61, 7.99], [-7.96, 0.66, 8.07], [-7.96, 5.16, 9.97], [-7.96, 3.22, 9.91], [-9.55, 2.61, 10.82], [-0.0, 0.65, 10.83], [-6.36, 5.18, 12.67], [-6.36, 3.23, 12.67], [-7.96, 2.59, 13.59], [-7.96, 0.64, 13.59], [-7.96, 5.18, 15.43], [-7.96, 3.23, 15.43], [-9.55, 2.59, 16.35], [-9.55, 0.64, 16.35], [-6.36, 5.18, 18.18], [-6.36, 3.23, 18.18], [-7.96, 2.59, 19.1], [-7.96, 0.64, 19.1], [-7.97, 0.01, 20.96], [-7.98, 3.24, 20.9], [-9.54, 2.59, 21.83], [-9.52, 0.64, 21.97], [-6.34, 5.17, 23.79], [-6.43, 3.24, 23.54], [-7.92, 2.43, 24.33], [-7.88, 0.65, 24.95], [-7.35, 4.88, 46.57], [-4.5, 3.79, 45.19], [-4.21, 1.25, 45.23], [-7.86, 4.97, 44.99], [-5.44, 2.39, 44.65], [-6.54, 1.02, 44.53], [-6.83, 3.47, 44.51], [-4.9, 2.44, 43.0], [-3.51, 5.03, 43.14], [-6.83, 1.42, 41.69], [-6.43, 4.01, 41.7], [-5.44, 2.52, 41.3], [-7.83, 5.11, 41.38], [-4.03, 3.62, 40.99], [-4.46, 1.03, 40.99], [-7.33, 0.02, 39.61], [-5.93, 2.62, 39.61], [-4.47, 4.23, 38.23], [-4.03, 1.63, 38.23], [-7.83, 0.13, 37.89], [-5.44, 2.73, 37.89], [-6.42, 1.23, 37.54], [-6.85, 3.82, 37.55], [-4.94, 2.82, 36.16], [-3.54, 0.23, 36.16], [-6.85, 1.84, 34.78], [-6.42, 4.43, 34.78], [-5.44, 2.93, 34.44], [-7.82, 0.34, 34.44], [-4.03, 4.03, 34.09], [-4.46, 1.44, 34.1], [-7.33, 0.43, 32.71], [-5.93, 3.03, 32.71], [-4.42, 4.56, 31.34], [-4.04, 2.0, 31.36], [-7.82, 0.51, 30.88], [-5.44, 3.1, 31.0], [-6.42, 1.63, 30.62], [-6.81, 4.21, 30.63], [-5.01, 3.17, 29.24], [-3.6, 0.59, 29.35], [-6.72, 2.03, 27.49], [-6.46, 4.69, 27.57], [-5.34, 3.25, 27.51], [-2.98, 0.64, 27.71], [-3.91, 4.4, 27.29], [-4.21, 1.81, 27.22], [-5.48, 3.35, 25.81], [-2.58, 4.88, 46.57], [-9.27, 3.79, 45.19], [-8.99, 1.25, 45.23], [-3.09, 4.97, 44.99], [-0.66, 2.39, 44.65], [-1.77, 1.02, 44.53], [-2.06, 3.47, 44.51], [-0.13, 2.44, 43.0], [-8.29, 5.03, 43.14], [-2.06, 1.42, 41.69], [-1.65, 4.01, 41.7], [-0.67, 2.52, 41.3], [-3.06, 5.11, 41.38], [-8.8, 3.62, 40.99], [-9.23, 1.03, 40.99], [-2.56, 0.02, 39.61], [-1.16, 2.62, 39.61], [-9.24, 4.23, 38.23], [-8.81, 1.63, 38.23], [-3.05, 0.13, 37.89], [-0.66, 2.73, 37.89], [-1.64, 1.23, 37.54], [-2.07, 3.82, 37.55], [-0.17, 2.82, 36.16], [-8.32, 0.23, 36.16], [-2.08, 1.84, 34.78], [-1.65, 4.43, 34.78], [-0.67, 2.93, 34.44], [-3.05, 0.34, 34.44], [-8.8, 4.03, 34.09], [-9.23, 1.44, 34.1], [-2.56, 0.43, 32.71], [-1.16, 3.03, 32.71], [-9.19, 4.58, 31.29], [-8.81, 1.97, 31.31], [-3.05, 0.51, 31.03], [-0.64, 3.1, 30.99], [-1.67, 1.63, 30.66], [-2.04, 4.21, 30.65], [-0.1, 3.17, 29.27], [-8.18, 0.6, 29.11], [-1.95, 2.05, 28.04], [-1.59, 4.78, 28.01], [-0.66, 3.25, 27.6], [-7.82, 0.62, 27.05], [-8.88, 4.33, 27.04], [-9.19, 1.82, 27.09], [-1.51, 3.36, 26.08]], "largest_force_eV_per_A": 0.13}, "notes_on_the_results": {"warnings": ["AlF₃'s bare levels, and so the dipole, are those of its partly filled plane, and may be far from a real surface's. So may the line-up, where the crystals hardly bond."]}, "run_times": ["structure search with the learned potential PET-MAD and D3 (180 atoms): 392 s on 16 vCPUs (Intel Xeon).", "r²SCAN+rVV10 potentials and edges of a bulk crystal in our DFT code, 2 runs (4 to 8 atoms): 6 to 9 s each on 16 vCPUs (AMD EPYC, Intel Xeon).", "HSE06 band edges of a bulk crystal in our DFT code, 2 runs (4 to 8 atoms): 9 to 10 s each on 16 vCPUs (Intel Xeon).", "r²SCAN+rVV10 relaxation of a slab in our DFT code, 3 runs (84 to 180 atoms): 89 to 694 s each on 16 vCPUs (AMD EPYC).", "r²SCAN+rVV10 single point of a slab in our DFT code, 3 runs (84 to 180 atoms): 37 to 122 s each on 16 vCPUs (AMD EPYC, Intel Xeon)."]}